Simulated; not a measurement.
{"material": "Pnma IrSi(010) on P-4m2 AlInP₂(100) [zincblende (110)]", "family": "metals on semiconductors and insulators", "design": {"substrate": "AlInP2", "film": "IrSi", "fit": 1}, "method": "One abrupt interface between two stoichiometric slabs in vacuum, at 0 K, with the film strained to the substrate. Indices are on the axes of each space group's standard setting. Each crystal was relaxed beforehand in r²SCAN+rVV10 in VASP. The learned potential PET-MAD ranked its faces and endings, and with D3 chose the arrangement, and but for magnetic metals and some other magnets set the film's thinning and inner displacements and each slab's far face, which DFT holds as they are. r²SCAN+rVV10 in our DFT code (PAW, 480 eV, dipole correction) relaxed up to 6 Å on each side of the interface, and the same atoms of each slab alone, for up to three pairs of endings. The values are those of the pair with the highest work of separation less the cost of its two cuts, which is the potential's less what the bare slabs gain in DFT. Band edges are those of the unstrained bulk crystals in HSE06, plus any spin–orbit shift from r²SCAN in VASP, lined up by the atoms' potentials in each slab's middle, and followed to the interface along any field there.", "check_against_measurements": {"summary": "The barriers were compared with published measurements on 249 pairs, whatever face was measured and with a pair's two barriers related by its measured gap, and were 0.45 eV off for electrons and 0.53 for holes (root mean square), with the largest misses on wide gaps. Their differences between two substrates under one metal beat predicting none, though for electrons only narrowly without the gaps of over 5 eV, but those between two metals on one substrate didn't: they were 0.44 eV off against 0.38, though 70% of those measured at 0.2 eV or more had the right sign. The works were compared with those of 62 pairs, mostly from liquid drops on ceramics or glass and then raised by 28% (the median by which the solid metals' calculated surface energies exceed their liquids' measured surface tensions), and were 0.76 J/m² too high on average, most of all on nitrides, SiC and diamond, and their differences were worse than predicting none (1.04 against 0.54 J/m²). The dipole is unchecked. Where two metals' barriers were calculated to differ by 0.65 eV or more, the measured difference was typically a third of that, so a ranking of metals is the calculation's, and may not hold in real contacts. The 25 electron barriers that were calculated at 0.6 eV or less, with 1.5 eV or more for holes, were 0.5 eV too low on average. About a fifth of the library was added after this comparison: most of its magnets, ordered alloys and semimetals, every crystal of over 24 atoms, and those with Pr, Nd or a noble gas. Eleven electron barriers with those metals, seven of them Cr's, were then 0.77 eV off, or 0.43 without Cr on BN, which was 2.2 eV too low. Three more were stopped unfinished.", "properties": {"electron barrier": {"bar": "missed, with an error in a change of substrate of 0.63 eV, against a bar of 0.40 and 1.31 for predicting no change", "least_change_taken_as_resolved": "0.65 eV"}, "hole barrier": {"bar": "missed, with an error in a change of substrate of 0.80 eV, against a bar of 0.40 and 1.71 for predicting no change", "least_change_taken_as_resolved": "0.8 eV"}}, "failed": {"a barrier's change between two metals on one substrate": "an error of 0.44 eV, against a bar of 0.40 and 0.38 for predicting no change", "work of separation": "an error in a change of 1.04 J/m², against a bar of 0.45 and 0.54 for predicting no change"}}, "known_limit": "Against measurements of liquid metals on crystals with a gap, this method's works of separation did worse than predicting no change. They are those of ideal, clean faces, and can be many times the measured ones, above all on diamond, SiC and nitrides.", "warnings": ["Under this face, AlInP₂'s ordered cell has planes with unlike shares of In and Al, where a random alloy's are alike. So its bare levels and the values belong to this ordering and ending, and needn't be the alloy's.", "AlInP₂ is a small ordered cell, which stands for a crystal whose mixed atoms are usually disordered. Its gap and band edges may differ from a random one's by a few tenths of an eV.", "Nothing tests how far the two crystals would react in time, or whether this interface could be grown. Other faces, endings or oxygen contents can give very different values."], "substrate": {"formula": "AlInP2", "space_group": "P-4m2", "lattice_lengths_A": [4.0, 4.0, 5.688], "face": "(100)", "cells_in_the_ending": 1, "outer_planes_before_relaxing": "AlP, InP at 2.0 Å", "on_the_relaxed_bare_face": "each element's outermost atom lies at a depth of 0.0 Å for P, 0.7 Å for Al and 2.1 Å for In", "hse06_gap_eV": 2.19, "r2scan_rvv10_gap_without_spin_orbit_coupling_eV": 1.84, "spin_orbit_coupling_included": true, "bare_ionisation_energy_eV": 5.94, "bare_electron_affinity_eV": 3.76}, "film": {"formula": "IrSi", "space_group": "Pnma", "lattice_lengths_A": [5.529, 3.248, 6.244], "face": "(010)", "cells_in_the_ending": 1, "outer_planes_before_relaxing": "Ir₂Si₂, Ir₂Si₂ at 1.6 Å", "on_the_relaxed_bare_face": "each element's outermost atom lies at a depth of 0.0 Å for Ir and 0.0 Å for Si", "note": "The lattice lengths are the unstrained crystal's, and the bare levels the strained film's.", "bare_work_function_eV": 5.03}, "fit": "2 cells of IrSi(010) on 3 of AlInP₂(100), with [100] along [001], in 68.2 Å² and 124 atoms; the film is strained by +2.9% and −3.9% in the plane and +1.5% along its normal", "values": {"electron_barrier_eV": 1.15, "hole_barrier_eV": 1.04, "work_of_separation_J_per_m2": 2.12, "shortest_distance_across_A": 2.28, "interface_dipole_eV": 0.13}, "standard_errors": {}, "definitions": {"electron_barrier_eV": "The substrate's conduction edge less the Fermi level.", "hole_barrier_eV": "The Fermi level less the substrate's valence edge.", "work_of_separation_J_per_m2": "The energy to part the interface into two relaxed slabs, with the film still strained.", "shortest_distance_across_A": "The shortest distance between an atom of the substrate and one of the film.", "interface_dipole_eV": "How far joining raises the film's levels against the substrate's, from where a common vacuum level puts them."}, "search": ["the learned potential PET-MAD, with D3's dispersion, relaxed 32 placings of 2 pairs of endings, and has a work of separation of 2.08 J/m² for this one", "AlInP₂ ends, before relaxing and in one cell of its face, in AlP, InP at 2.0 Å", "IrSi ends, before relaxing and in one cell of its face, in Ir₂Si₂, Ir₂Si₂ at 1.6 Å", "AlInP₂'s indices are on its ordered cell's axes, and its (100) is the (110) face of its parent zincblende"], "other_endings": ["in the same DFT with AlInP₂ ending in InP, AlP at 2.0 Å, which ranks 0.23 J/m² behind: electron barrier 1.02 eV, hole barrier 1.17 eV, dipole +0.42 eV and work of separation 1.89 J/m², with a bare ionisation energy of 5.78 eV for AlInP₂ and Si–P nearest across (its joined cell's furthest atom, of In, moved 0.80 Å)"], "bonding": "shortest distance across 2.28 Å (Si–P, the film's atom first); contacts within 1.17 times their covalent radii and 0.7 Å of both atoms' shortest: Si–P 2.9 per nm² at 2.28–2.29 Å, Ir–P 4.4 per nm² at 2.37–2.63 Å, Ir–Al 5.9 per nm² at 2.39–2.97 Å, Si–Al 1.5 per nm² at 2.41 Å", "structure": {"cell_A": [[0.0, 5.688, 0.0], [-11.999, 0.0, 0.0], [0.0, 0.0, 44.8]], "symbols": "In P Al P In P Al P In P Al P In P Al P In P Al P In P Al P In P Al P In P Al P In P Al P In P Al P In P Al P In P Al P In P Al P In P Al P In P Al P Ir Ir Si Si Ir Ir Si Si Ir Ir Si Si Ir Ir Si Si Ir Ir Si Si Ir Ir Si Si Ir Ir Si Si Ir Ir Si Si Ir Ir Si Si Ir Ir Si Si Ir Ir Si Si Ir Ir Si Si Ir Ir Si Si Ir Ir Si Si Ir Ir Si Si Ir Ir Si Si", "substrate_atoms": 60, "positions_from_the_learned_potential_A": [[-8.01, 5.27, 7.1], [-6.0, 3.94, 6.52], [-6.0, 2.82, 8.61], [-8.0, 1.53, 8.66], [-8.0, 5.67, 10.7], [-6.0, 4.11, 10.65], [-6.0, 2.84, 12.67], [-8.0, 1.55, 12.67], [-8.0, 0.0, 14.67], [-6.0, 4.14, 14.67], [-6.0, 2.84, 16.67], [-8.0, 1.55, 16.67], [-8.0, 0.0, 18.67], [-6.0, 4.14, 18.67], [-5.99, 2.84, 20.67], [-7.97, 1.52, 20.71], [-7.94, 5.56, 22.7], [-5.91, 4.09, 22.67], [-6.19, 3.03, 24.81], [-8.02, 1.52, 24.56], [-4.01, 5.27, 7.1], [-2.0, 3.94, 6.52], [-2.0, 2.82, 8.61], [-4.0, 1.53, 8.66], [-4.0, 5.67, 10.7], [-2.0, 4.11, 10.65], [-2.0, 2.84, 12.67], [-4.0, 1.55, 12.67], [-4.0, 0.0, 14.67], [-2.0, 4.14, 14.67], [-2.0, 2.84, 16.67], [-4.0, 1.55, 16.67], [-4.0, 0.0, 18.67], [-2.0, 4.14, 18.67], [-2.03, 2.84, 20.64], [-4.0, 1.53, 20.71], [-4.08, 0.14, 22.85], [-2.09, 4.22, 22.57], [-1.46, 3.44, 24.65], [-4.14, 1.45, 25.08], [-0.01, 5.27, 7.1], [-10.0, 3.94, 6.52], [-10.0, 2.82, 8.61], [-0.0, 1.53, 8.66], [-12.0, 5.67, 10.7], [-10.0, 4.11, 10.65], [-10.0, 2.84, 12.67], [0.0, 1.55, 12.67], [0.0, 0.0, 14.67], [-10.0, 4.14, 14.67], [-10.0, 2.84, 16.67], [0.0, 1.55, 16.67], [0.0, 0.0, 18.67], [-10.0, 4.14, 18.67], [-9.97, 2.8, 20.61], [-0.01, 1.59, 20.63], [-0.02, 5.68, 22.57], [-10.03, 4.16, 22.52], [-9.97, 2.85, 24.46], [-11.99, 1.49, 24.61], [-10.13, 1.84, 38.28], [-10.7, 4.69, 38.28], [-6.21, 2.8, 38.22], [-8.63, 5.65, 38.22], [-7.67, 1.76, 36.77], [-7.16, 4.6, 36.77], [-11.44, 0.69, 36.72], [-9.4, 3.53, 36.72], [-10.15, 1.61, 34.93], [-10.69, 4.45, 34.93], [-6.36, 2.66, 34.97], [-8.48, 5.51, 34.98], [-7.7, 1.66, 33.28], [-7.14, 4.52, 33.28], [-11.5, 0.63, 33.28], [-9.32, 3.48, 33.29], [-10.11, 1.63, 31.61], [-10.69, 4.48, 31.62], [-6.38, 2.66, 31.58], [-8.49, 5.5, 31.59], [-7.76, 1.61, 29.83], [-7.15, 4.47, 29.9], [-11.48, 0.62, 29.96], [-9.37, 3.44, 29.92], [-10.26, 1.59, 28.18], [-10.7, 4.43, 28.24], [-6.26, 2.68, 28.3], [-8.58, 5.46, 28.26], [-7.68, 1.47, 26.87], [-7.01, 4.32, 26.78], [-11.7, 0.56, 26.68], [-9.24, 3.44, 26.67], [-4.13, 1.84, 38.28], [-4.7, 4.69, 38.28], [-0.21, 2.8, 38.22], [-2.63, 5.65, 38.22], [-1.68, 1.76, 36.77], [-1.16, 4.6, 36.77], [-5.44, 0.69, 36.72], [-3.4, 3.53, 36.72], [-4.15, 1.61, 34.93], [-4.69, 4.45, 34.93], [-0.36, 2.66, 34.97], [-2.48, 5.51, 34.98], [-1.7, 1.66, 33.28], [-1.14, 4.52, 33.28], [-5.5, 0.63, 33.28], [-3.32, 3.48, 33.29], [-4.16, 1.62, 31.58], [-4.71, 4.46, 31.6], [-0.3, 2.67, 31.66], [-2.51, 5.51, 31.62], [-1.68, 1.66, 30.05], [-1.11, 4.49, 29.94], [-5.56, 0.61, 29.98], [-3.29, 3.47, 30.01], [-4.07, 1.65, 28.38], [-4.67, 4.5, 28.31], [-0.46, 2.55, 28.22], [-2.46, 5.59, 28.31], [-1.92, 1.6, 26.32], [-1.13, 4.38, 26.82], [-5.47, 0.52, 26.68], [-3.26, 3.45, 26.87]], "relaxed_positions_A": [[-8.01, 5.27, 7.1], [-6.0, 3.94, 6.52], [-6.0, 2.82, 8.61], [-8.0, 1.53, 8.66], [-8.0, 5.67, 10.7], [-6.0, 4.11, 10.65], [-6.0, 2.84, 12.67], [-8.0, 1.55, 12.67], [-8.0, 0.0, 14.67], [-6.0, 4.14, 14.67], [-6.0, 2.84, 16.67], [-8.0, 1.55, 16.67], [-8.0, 0.0, 18.67], [-6.0, 4.14, 18.67], [-5.98, 2.83, 20.67], [-7.98, 1.52, 20.71], [-7.93, 5.55, 22.68], [-5.91, 4.09, 22.69], [-6.23, 3.01, 24.81], [-8.01, 1.48, 24.56], [-4.01, 5.27, 7.1], [-2.0, 3.94, 6.52], [-2.0, 2.82, 8.61], [-4.0, 1.53, 8.66], [-4.0, 5.67, 10.7], [-2.0, 4.11, 10.65], [-2.0, 2.84, 12.67], [-4.0, 1.55, 12.67], [-4.0, 0.0, 14.67], [-2.0, 4.14, 14.67], [-2.0, 2.84, 16.67], [-4.0, 1.55, 16.67], [-4.0, 0.0, 18.67], [-2.0, 4.14, 18.67], [-2.03, 2.84, 20.65], [-4.0, 1.52, 20.71], [-4.07, 0.15, 22.86], [-2.09, 4.2, 22.6], [-1.47, 3.4, 24.67], [-4.15, 1.47, 25.08], [-0.01, 5.27, 7.1], [-10.0, 3.94, 6.52], [-10.0, 2.82, 8.61], [-0.0, 1.53, 8.66], [-12.0, 5.67, 10.7], [-10.0, 4.11, 10.65], [-10.0, 2.84, 12.67], [0.0, 1.55, 12.67], [0.0, 0.0, 14.67], [-10.0, 4.14, 14.67], [-10.0, 2.84, 16.67], [0.0, 1.55, 16.67], [0.0, 0.0, 18.67], [-10.0, 4.14, 18.67], [-9.97, 2.81, 20.63], [-0.01, 1.58, 20.65], [-0.03, 5.68, 22.6], [-10.03, 4.16, 22.55], [-9.96, 2.81, 24.46], [-11.96, 1.45, 24.67], [-10.14, 1.85, 38.23], [-10.71, 4.7, 38.23], [-6.21, 2.81, 38.17], [-8.63, 5.66, 38.18], [-7.68, 1.77, 36.73], [-7.17, 4.61, 36.73], [-11.44, 0.7, 36.67], [-9.4, 3.54, 36.67], [-10.15, 1.61, 34.88], [-10.7, 4.46, 34.88], [-6.36, 2.67, 34.93], [-8.49, 5.51, 34.93], [-7.71, 1.67, 33.24], [-7.14, 4.53, 33.24], [-11.5, 0.64, 33.24], [-9.33, 3.49, 33.24], [-10.11, 1.66, 31.52], [-10.71, 4.51, 31.54], [-6.36, 2.67, 31.57], [-8.52, 5.51, 31.58], [-7.74, 1.6, 29.85], [-7.14, 4.45, 29.9], [-11.54, 0.6, 29.97], [-9.33, 3.44, 29.92], [-10.21, 1.64, 28.27], [-10.73, 4.48, 28.26], [-6.26, 2.69, 28.33], [-8.59, 5.47, 28.29], [-7.67, 1.48, 26.9], [-7.01, 4.32, 26.8], [-11.65, 0.54, 26.75], [-9.27, 3.45, 26.68], [-4.14, 1.85, 38.23], [-4.71, 4.7, 38.23], [-0.21, 2.81, 38.17], [-2.63, 5.66, 38.18], [-1.68, 1.77, 36.73], [-1.17, 4.61, 36.73], [-5.44, 0.7, 36.67], [-3.4, 3.54, 36.67], [-4.15, 1.61, 34.88], [-4.7, 4.46, 34.88], [-0.36, 2.67, 34.93], [-2.49, 5.51, 34.93], [-1.71, 1.67, 33.24], [-1.15, 4.53, 33.24], [-5.5, 0.64, 33.24], [-3.33, 3.49, 33.24], [-4.14, 1.68, 31.56], [-4.73, 4.52, 31.52], [-0.29, 2.69, 31.62], [-2.52, 5.52, 31.6], [-1.69, 1.64, 30.03], [-1.14, 4.47, 29.92], [-5.57, 0.63, 29.99], [-3.27, 3.47, 30.01], [-4.07, 1.72, 28.4], [-4.69, 4.58, 28.37], [-0.42, 2.58, 28.22], [-2.5, 5.63, 28.31], [-1.87, 1.58, 26.39], [-1.19, 4.39, 26.83], [-5.47, 0.54, 26.7], [-3.32, 3.45, 26.86]], "largest_force_eV_per_A": 0.054}, "run_times": ["structure search with the learned potential PET-MAD and D3 (124 atoms): 202 s on 16 vCPUs (AMD EPYC).", "r²SCAN+rVV10 potentials and edges of a bulk crystal in our DFT code (4 atoms): 5 s on 16 vCPUs (AMD EPYC).", "HSE06 band edges of a bulk crystal in our DFT code (4 atoms): 7 s on 16 vCPUs (AMD EPYC).", "r²SCAN+rVV10 relaxation of a slab in our DFT code, 5 runs (60 to 124 atoms): 32 to 724 s each on 16 vCPUs (AMD EPYC, Intel Xeon).", "r²SCAN+rVV10 single point of a slab in our DFT code, 5 runs (60 to 124 atoms): 62 to 507 s each on 16 vCPUs (AMD EPYC, Intel Xeon)."]}